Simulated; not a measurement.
{"formula": "ZnNb4Te8", "space_group": "F-43m", "property": "a calculation that gave no result", "of": {"calculation": "magnetocrystalline anisotropy", "settings": {"functional": "r2SCAN", "self-consistent": true}}, "method": {"name": "magnetocrystalline anisotropy, for the crystal as relaxed in r²SCAN+rVV10", "program": "dft"}, "notes": ["The remaining notes are on the crystal's structure and ground state.", "r²SCAN+rVV10 can choose the wrong magnetic order, or give one to a crystal that really has none."], "caution": "The crystal's structure or ground state is in some doubt; see the notes after the results.", "structure": {"cell": {"a": 11.188}, "sites": [["Zn", "4a", 0, 0, 0], ["Nb", "16e", 0.3975, 0.3975, 0.3975], ["Te", "16e", 0.1352, 0.1352, 0.1352], ["Te", "16e", 0.6366, 0.6366, 0.6366]], "relaxed_in": "r²SCAN+rVV10", "starting_structure": "a guess, made by putting other elements into another crystal's structure, and relaxing or resizing it with learned potentials"}, "ground_state": {"method": "r²SCAN+rVV10", "program": "dft", "energy_above_hull_meV_per_atom": 20, "magnetic_order": "ferrimagnetic"}, "notes_on_the_results": {"notes": ["The anisotropy is not settled, since with spin–orbit coupling it is left with under 0.1 eV of gap. The finest k-mesh has 50 points, with a smearing of 0.05 eV.", "The remaining notes are on the crystal's structure and ground state.", "In its magnetic order, a distortion shifts atoms by up to 0.01 Å, which is averaged out in the structure that is given.", "Calculated moments can open a gap as narrow as this crystal's in one that is really a metal, as r²SCAN's do in TaSe₂, though a real gap may also be wider."]}, "run_times": {"this_calculation": ["r²SCAN single point with force-theorem magnetic anisotropy, stopped by an error, 2 runs (13 atoms, 50 k-points, spin-polarised): 39 to 96 s each on 16 vCPUs (AMD EPYC).", "r²SCAN single point, 2 runs (13 atoms, 50 k-points, spin-polarised): 1.9 to 2.5 min each on 4 vCPUs (Intel Xeon).", "pymatgen, Ewald sums of magnetic dipoles: 1 s on 4 vCPUs (Intel Xeon).", "r²SCAN+SOC single point (13 atoms, 50 k-points): 69 s on 16 vCPUs (AMD EPYC).", "Together these used 72 vCPU-minutes."]}}